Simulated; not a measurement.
{"material": "Pnma TiSi(210) on P2/c ZnWO₄(010)", "family": "metals on semiconductors and insulators", "design": {"substrate": "ZnWO4", "film": "TiSi", "fit": 1}, "method": "One abrupt interface between two stoichiometric slabs in vacuum, at 0 K, with the film strained to the substrate. Indices are on the axes of each space group's standard setting. Each crystal was relaxed beforehand in r²SCAN+rVV10 in VASP. The learned potential PET-MAD ranked its faces and endings, and with D3 chose the arrangement, and but for magnetic metals and some other magnets set the film's thinning and inner displacements and each slab's far face, which DFT holds as they are. r²SCAN+rVV10 in our DFT code (PAW, 480 eV, dipole correction) relaxed up to 6 Å on each side of the interface, and the same atoms of each slab alone, for up to three pairs of endings. The values are those of the pair with the highest work of separation less the cost of its two cuts, which is the potential's less what the bare slabs gain in DFT. Band edges are those of the unstrained bulk crystals in HSE06, plus any spin–orbit shift from r²SCAN in VASP, lined up by the atoms' potentials in each slab's middle, and followed to the interface along any field there.", "check_against_measurements": {"summary": "The barriers were compared with published measurements on 249 pairs, whatever face was measured and with a pair's two barriers related by its measured gap, and were 0.45 eV off for electrons and 0.53 for holes (root mean square), with the largest misses on wide gaps. Their differences between two substrates under one metal beat predicting none, though for electrons only narrowly without the gaps of over 5 eV, but those between two metals on one substrate didn't: they were 0.44 eV off against 0.38, though 70% of those measured at 0.2 eV or more had the right sign. The works were compared with those of 62 pairs, mostly from liquid drops on ceramics or glass and then raised by 28% (the median by which the solid metals' calculated surface energies exceed their liquids' measured surface tensions), and were 0.76 J/m² too high on average, most of all on nitrides, SiC and diamond, and their differences were worse than predicting none (1.04 against 0.54 J/m²). The dipole is unchecked. Where two metals' barriers were calculated to differ by 0.65 eV or more, the measured difference was typically a third of that, so a ranking of metals is the calculation's, and may not hold in real contacts. The 25 electron barriers that were calculated at 0.6 eV or less, with 1.5 eV or more for holes, were 0.5 eV too low on average. About a fifth of the library was added after this comparison: most of its magnets, ordered alloys and semimetals, every crystal of over 24 atoms, and those with Pr, Nd or a noble gas. Eleven electron barriers with those metals, seven of them Cr's, were then 0.77 eV off, or 0.43 without Cr on BN, which was 2.2 eV too low. Three more were stopped unfinished.", "properties": {"electron barrier": {"bar": "missed, with an error in a change of substrate of 0.63 eV, against a bar of 0.40 and 1.31 for predicting no change", "least_change_taken_as_resolved": "0.65 eV"}, "hole barrier": {"bar": "missed, with an error in a change of substrate of 0.80 eV, against a bar of 0.40 and 1.71 for predicting no change", "least_change_taken_as_resolved": "0.8 eV"}}, "failed": {"a barrier's change between two metals on one substrate": "an error of 0.44 eV, against a bar of 0.40 and 0.38 for predicting no change", "work of separation": "an error in a change of 1.04 J/m², against a bar of 0.45 and 0.54 for predicting no change"}}, "known_limit": "Against measurements of liquid metals on crystals with a gap, this method's works of separation did worse than predicting no change. They are those of ideal, clean faces, and can be many times the measured ones, above all on diamond, SiC and nitrides.", "warnings": ["Nothing tests how far the two crystals would react in time, or whether this interface could be grown. Other faces, endings or oxygen contents can give very different values."], "caution": "Some of these results are doubtful; see the notes after them.", "substrate": {"formula": "ZnWO4", "space_group": "P2/c", "lattice_lengths_A": [4.661, 5.689, 4.908], "face": "(010)", "cells_in_the_ending": 1, "outer_planes_before_relaxing": "O₂, Zn at 0.3 Å, W at 1.1 Å, O₂ at 1.6 Å", "on_the_relaxed_bare_face": "each element's outermost atom lies at a depth of 0.0 Å for O, 0.5 Å for Zn and 1.1 Å for W", "hse06_gap_eV": 4.35, "r2scan_rvv10_gap_without_spin_orbit_coupling_eV": 3.26, "spin_orbit_coupling_included": true, "bare_ionisation_energy_eV": 8.18, "bare_electron_affinity_eV": 3.83}, "film": {"formula": "TiSi", "space_group": "Pnma", "lattice_lengths_A": [6.5, 3.627, 4.988], "face": "(210)", "cells_in_the_ending": 1, "outer_planes_before_relaxing": "Ti₂Si₂, Ti₂Si₂ at 0.7 Å, Ti₂Si₂ at 2.5 Å", "on_the_relaxed_bare_face": "each element's outermost atom lies at a depth of 0.0 Å for Si and 0.5 Å for Ti", "note": "The lattice lengths are the unstrained crystal's, and the bare levels the strained film's.", "bare_work_function_eV": 4.5}, "fit": "1 cell of TiSi(210) on 2 of ZnWO₄(010), with [001] along [001], in 45.8 Å² and 136 atoms; the film is strained by −1.5% and −4.3% in the plane and +1.0% along its normal", "values": {"electron_barrier_eV": 0.33, "hole_barrier_eV": 4.02, "work_of_separation_J_per_m2": 0.95, "shortest_distance_across_A": 2.01, "interface_dipole_eV": 0.33}, "standard_errors": {"electron_barrier_eV": 0.2, "hole_barrier_eV": 0.2, "interface_dipole_eV": 0.2}, "definitions": {"electron_barrier_eV": "The substrate's conduction edge less the Fermi level.", "hole_barrier_eV": "The Fermi level less the substrate's valence edge.", "work_of_separation_J_per_m2": "The energy to part the interface into two relaxed slabs, with the film still strained.", "shortest_distance_across_A": "The shortest distance between an atom of the substrate and one of the film.", "interface_dipole_eV": "How far joining raises the film's levels against the substrate's, from where a common vacuum level puts them.", "standard_errors": "Rough allowances for tied endings, a field in a slab, charge in r²SCAN's bands or a semimetal's gap on the k-mesh. They aren't statistical, and leave out the method's own error."}, "search": ["the learned potential PET-MAD, with D3's dispersion, relaxed 32 placings, and has a work of separation of 1.33 J/m² for this one", "ZnWO₄ ends, before relaxing and in one cell of its face, in O₂, Zn at 0.3 Å, W at 1.1 Å, O₂ at 1.6 Å", "TiSi ends, before relaxing and in one cell of its face, in Ti₂Si₂, Ti₂Si₂ at 0.7 Å, Ti₂Si₂ at 2.5 Å"], "other_endings": [], "bonding": "shortest distance across 2.01 Å (Ti–O, the film's atom first); contacts within 1.17 times their covalent radii and 0.7 Å of both atoms' shortest: Ti–O 6.6 per nm² at 2.01–2.27 Å, Si–Zn 2.2 per nm² at 2.41 Å", "structure": {"cell_A": [[0.041, 4.908, 0.0], [-9.322, 0.0, 0.0], [0.0, 0.0, 48.0]], "symbols": "O O Zn W O O O O W Zn O O O O Zn W O O O O W Zn O O O O Zn W O O O O W Zn O O O O Zn W O O O O W Zn O O O O Zn W O O O O W Zn O O O O Zn W O O O O W Zn O O O O Zn W O O O O W Zn O O O O Zn W O O O O W Zn O O Si Si Ti Ti Ti Ti Si Si Si Si Ti Ti Ti Ti Si Si Si Si Ti Ti Ti Ti Si Si Si Si Ti Ti Ti Ti Si Si Si Si Ti Ti Ti Ti Si Si", "substrate_atoms": 96, "positions_from_the_learned_potential_A": [[-3.43, 4.59, 7.05], [-1.18, 2.78, 7.05], [-4.66, 1.24, 7.59], [-2.31, 3.69, 8.1], [-3.35, 2.19, 8.63], [-1.3, 0.28, 8.63], [-1.3, 2.75, 9.81], [-3.31, 4.62, 9.8], [-2.32, 1.23, 10.27], [0.03, 3.68, 11.02], [-1.13, 0.47, 11.37], [-3.51, 1.98, 11.37], [-3.49, 4.43, 12.75], [-1.11, 2.93, 12.75], [-4.65, 1.23, 13.07], [-2.3, 3.68, 13.86], [-3.33, 2.14, 14.3], [-1.31, 0.32, 14.3], [-1.29, 2.77, 15.5], [-3.31, 4.59, 15.5], [-2.32, 1.23, 15.94], [0.03, 3.68, 16.73], [-1.13, 0.48, 17.05], [-3.51, 1.98, 17.05], [-3.49, 4.43, 18.44], [-1.11, 2.93, 18.44], [-4.65, 1.23, 18.76], [-2.3, 3.68, 19.55], [-3.33, 2.14, 19.99], [-1.31, 0.32, 19.99], [-1.29, 2.77, 21.19], [-3.31, 4.59, 21.19], [-2.32, 1.23, 21.63], [0.03, 3.68, 22.42], [-1.13, 0.48, 22.74], [-3.51, 1.98, 22.74], [-3.49, 4.48, 24.12], [-1.11, 2.97, 24.14], [-4.67, 1.22, 24.38], [-2.26, 3.79, 25.21], [-3.37, 2.28, 25.7], [-1.32, 0.43, 25.67], [-1.26, 2.9, 26.85], [-3.35, 4.75, 26.85], [-2.39, 1.4, 27.24], [-0.04, 3.78, 28.07], [-1.32, 0.6, 28.48], [-3.31, 2.29, 28.54], [-8.09, 4.59, 7.05], [-5.84, 2.78, 7.05], [0.0, 1.24, 7.59], [-6.97, 3.69, 8.1], [-8.01, 2.19, 8.63], [-5.96, 0.28, 8.63], [-5.96, 2.75, 9.81], [-7.97, 4.62, 9.8], [-6.98, 1.23, 10.27], [-4.63, 3.68, 11.02], [-5.79, 0.47, 11.37], [-8.18, 1.98, 11.37], [-8.15, 4.43, 12.75], [-5.77, 2.93, 12.75], [0.01, 1.23, 13.07], [-6.96, 3.68, 13.86], [-7.99, 2.14, 14.3], [-5.97, 0.32, 14.3], [-5.95, 2.77, 15.5], [-7.97, 4.59, 15.5], [-6.98, 1.23, 15.94], [-4.63, 3.68, 16.73], [-5.79, 0.48, 17.05], [-8.17, 1.98, 17.05], [-8.15, 4.43, 18.44], [-5.77, 2.93, 18.44], [0.01, 1.23, 18.76], [-6.96, 3.68, 19.55], [-7.99, 2.14, 19.99], [-5.97, 0.32, 19.99], [-5.95, 2.77, 21.19], [-7.97, 4.59, 21.19], [-6.98, 1.23, 21.63], [-4.63, 3.68, 22.42], [-5.79, 0.48, 22.74], [-8.17, 1.98, 22.74], [-8.13, 4.39, 24.13], [-5.79, 2.88, 24.17], [-9.29, 1.23, 24.36], [-6.99, 3.62, 25.25], [-8.01, 2.06, 25.75], [-5.95, 0.2, 25.72], [-5.94, 2.63, 26.94], [-8.06, 4.52, 26.81], [-7.01, 1.12, 27.31], [-4.58, 3.68, 27.93], [-6.03, 0.03, 28.49], [-7.95, 1.7, 28.7], [-1.77, 2.73, 40.95], [-6.44, 1.71, 40.94], [-8.85, 1.58, 40.45], [-4.18, 2.84, 40.45], [-2.27, 0.37, 40.02], [-6.9, 4.07, 40.01], [-0.06, 4.08, 40.17], [-4.75, 0.34, 40.16], [-8.53, 2.79, 38.3], [-3.88, 1.65, 38.29], [-6.33, 1.63, 38.21], [-1.66, 2.79, 38.22], [-9.09, 0.38, 37.69], [-4.4, 4.05, 37.68], [-6.85, 4.18, 37.5], [-2.22, 0.24, 37.5], [-5.98, 2.74, 35.89], [-1.33, 1.7, 35.89], [-3.78, 1.61, 35.74], [-8.44, 2.81, 35.74], [-6.54, 0.37, 35.24], [-1.85, 4.08, 35.23], [-4.3, 4.14, 35.12], [-8.99, 0.28, 35.11], [-3.45, 2.73, 33.43], [-8.11, 1.71, 33.45], [-1.24, 1.59, 33.32], [-5.89, 2.84, 33.32], [-4.01, 0.36, 32.87], [-8.64, 4.08, 32.82], [-1.77, 4.12, 32.66], [-6.45, 0.32, 32.66], [-0.85, 2.73, 30.98], [-5.51, 1.76, 30.96], [-7.96, 1.61, 30.84], [-3.3, 2.79, 30.75], [-1.36, 0.35, 30.42], [-6.01, 4.2, 30.38], [-8.42, 4.09, 30.25], [-3.78, 0.29, 30.35]], "relaxed_positions_A": [[-3.43, 4.59, 7.05], [-1.18, 2.78, 7.05], [-4.66, 1.24, 7.59], [-2.31, 3.69, 8.1], [-3.35, 2.19, 8.63], [-1.3, 0.28, 8.63], [-1.3, 2.75, 9.81], [-3.31, 4.62, 9.8], [-2.32, 1.23, 10.27], [0.03, 3.68, 11.02], [-1.13, 0.47, 11.37], [-3.51, 1.98, 11.37], [-3.49, 4.43, 12.75], [-1.11, 2.93, 12.75], [-4.65, 1.23, 13.07], [-2.3, 3.68, 13.86], [-3.33, 2.14, 14.3], [-1.31, 0.32, 14.3], [-1.29, 2.77, 15.5], [-3.31, 4.59, 15.5], [-2.32, 1.23, 15.94], [0.03, 3.68, 16.73], [-1.13, 0.48, 17.05], [-3.51, 1.98, 17.05], [-3.49, 4.43, 18.44], [-1.11, 2.93, 18.44], [-4.65, 1.23, 18.76], [-2.3, 3.68, 19.55], [-3.33, 2.14, 19.99], [-1.31, 0.32, 19.99], [-1.29, 2.77, 21.19], [-3.31, 4.59, 21.19], [-2.32, 1.23, 21.63], [0.03, 3.68, 22.42], [-1.13, 0.48, 22.74], [-3.51, 1.98, 22.74], [-3.48, 4.47, 24.08], [-1.09, 2.95, 24.11], [-4.69, 1.21, 24.46], [-2.28, 3.74, 25.19], [-3.33, 2.22, 25.62], [-1.31, 0.38, 25.64], [-1.25, 2.85, 26.87], [-3.31, 4.66, 26.81], [-2.35, 1.33, 27.22], [-0.01, 3.74, 28.13], [-1.34, 0.62, 28.54], [-3.51, 2.11, 28.32], [-8.09, 4.59, 7.05], [-5.84, 2.78, 7.05], [0.0, 1.24, 7.59], [-6.97, 3.69, 8.1], [-8.01, 2.19, 8.63], [-5.96, 0.28, 8.63], [-5.96, 2.75, 9.81], [-7.97, 4.62, 9.8], [-6.98, 1.23, 10.27], [-4.63, 3.68, 11.02], [-5.79, 0.47, 11.37], [-8.18, 1.98, 11.37], [-8.15, 4.43, 12.75], [-5.77, 2.93, 12.75], [0.01, 1.23, 13.07], [-6.96, 3.68, 13.86], [-7.99, 2.14, 14.3], [-5.97, 0.32, 14.3], [-5.95, 2.77, 15.5], [-7.97, 4.59, 15.5], [-6.98, 1.23, 15.94], [-4.63, 3.68, 16.73], [-5.79, 0.48, 17.05], [-8.17, 1.98, 17.05], [-8.15, 4.43, 18.44], [-5.77, 2.93, 18.44], [0.01, 1.23, 18.76], [-6.96, 3.68, 19.55], [-7.99, 2.14, 19.99], [-5.97, 0.32, 19.99], [-5.95, 2.77, 21.19], [-7.97, 4.59, 21.19], [-6.98, 1.23, 21.63], [-4.63, 3.68, 22.42], [-5.79, 0.48, 22.74], [-8.17, 1.98, 22.74], [-8.12, 4.39, 24.13], [-5.79, 2.87, 24.15], [-9.27, 1.22, 24.42], [-6.98, 3.61, 25.27], [-8.01, 2.07, 25.74], [-5.95, 0.2, 25.73], [-5.97, 2.65, 26.92], [-8.07, 4.54, 26.83], [-7.01, 1.12, 27.35], [-4.58, 3.7, 27.97], [-6.04, 0.06, 28.51], [-7.97, 1.73, 28.71], [-1.81, 2.79, 41.1], [-6.48, 1.77, 41.1], [-8.89, 1.64, 40.6], [-4.22, 2.9, 40.61], [-2.31, 0.43, 40.17], [-6.94, 4.13, 40.17], [-0.09, 4.14, 40.33], [-4.79, 0.4, 40.32], [-8.56, 2.85, 38.45], [-3.92, 1.71, 38.45], [-6.37, 1.69, 38.37], [-1.7, 2.85, 38.38], [-9.13, 0.44, 37.84], [-4.44, 4.11, 37.84], [-6.89, 4.24, 37.66], [-2.25, 0.3, 37.66], [-6.02, 2.8, 36.04], [-1.37, 1.76, 36.05], [-3.82, 1.67, 35.89], [-8.47, 2.87, 35.9], [-6.58, 0.42, 35.4], [-1.88, 4.14, 35.39], [-4.34, 4.21, 35.26], [-9.03, 0.33, 35.23], [-3.45, 2.79, 33.63], [-8.13, 1.76, 33.59], [-1.26, 1.65, 33.45], [-5.91, 2.9, 33.45], [-4.0, 0.43, 32.99], [-8.63, 4.12, 32.93], [-1.77, 4.18, 32.81], [-6.46, 0.38, 32.78], [-0.89, 2.81, 31.05], [-5.55, 1.79, 31.03], [-8.01, 1.66, 30.97], [-3.35, 2.91, 31.08], [-1.39, 0.43, 30.54], [-6.01, 4.22, 30.49], [-8.45, 4.15, 30.33], [-3.8, 0.39, 30.42]], "largest_force_eV_per_A": 0.022}, "notes_on_the_results": {"warnings": ["The Fermi level has reached r²SCAN's own conduction band, whose carriers hold it back, so the barriers are less sure. The edges are read just behind the relaxed atoms.", "The crystals have begun to react or mix, and the values include that. These atoms have lost at least half of their shortest bonds to their own crystal, and are bonded to the other: 1 O of ZnWO₄ (from Zn to Ti)."]}, "run_times": ["structure search with the learned potential PET-MAD and D3 (136 atoms): 215 s on 16 vCPUs (Intel Xeon).", "r²SCAN+rVV10 potentials and edges of a bulk crystal in our DFT code (12 atoms): 11 s on 16 vCPUs (Intel Xeon).", "HSE06 band edges of a bulk crystal in our DFT code (12 atoms): 9 s on 16 vCPUs (AMD EPYC).", "r²SCAN+rVV10 relaxation of a slab in our DFT code, 3 runs (40 to 136 atoms): 36 to 408 s each on 16 vCPUs (Intel Xeon).", "r²SCAN+rVV10 single point of a slab in our DFT code, 3 runs (40 to 136 atoms): 51 to 382 s each on 16 vCPUs (Intel Xeon)."]}